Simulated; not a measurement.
{"material": "F-43m BP(110) on Pnma CaTiO₃(001)", "family": "junctions of semiconductors and insulators", "design": {"substrate": "CaTiO3", "film": "BP", "fit": 1}, "method": "One abrupt interface between two stoichiometric slabs in vacuum, at 0 K, with the film strained to the substrate. Indices are on the axes of each space group's standard setting. Each crystal was relaxed beforehand in r²SCAN+rVV10 in VASP. The learned potential PET-MAD ranked its faces and endings, and with D3 chose the arrangement, and but for magnetic metals and some other magnets set the film's thinning and inner displacements and each slab's far face, which DFT holds as they are. r²SCAN+rVV10 in our DFT code (PAW, 480 eV, dipole correction) relaxed up to 6 Å on each side of the interface, and the same atoms of each slab alone, for up to three pairs of endings. The values are those of the pair with the highest work of separation less the cost of its two cuts, which is the potential's less what the bare slabs gain in DFT. Band edges are those of the unstrained bulk crystals in HSE06, plus any spin–orbit shift from r²SCAN in VASP, lined up by the atoms' potentials in each slab's middle, and followed to the interface along any field there.", "check_against_measurements": {"summary": "The valence offsets were compared with published measurements on 103 pairs, whatever face was measured, and the conduction offsets on 40, many of them derived from measured gaps. They were 0.91 and 0.93 eV off (root mean square). Half of the valence offsets were within 0.38 eV, but 19 missed by over 1 eV, and the worst by 3.9 eV. Sorted afterwards, those with a face that is said to be made neutral by a partly filled plane, or with a warning of a field, did no better than predicting no change, and those with a gap of over 6 eV were about 1.2 eV off. The work and the dipole are unchecked. About a fifth of the library was added after this comparison: most of its magnets, ordered alloys and semimetals, every crystal of over 24 atoms, and those with Pr, Nd or a noble gas.", "properties": {"valence offset": {"bar": "missed, with a mean error in a change of 0.92 eV, against a bar of 0.35 and 1.76 for predicting no change", "least_change_taken_as_resolved": "0.95 eV"}, "conduction offset": {"bar": "missed, with a mean error in a change of 0.70 eV, against a bar of 0.35 and 1.42 for predicting no change", "least_change_taken_as_resolved": "0.95 eV"}}}, "known_limit": "Our DFT code often warns that a k-mesh, which is shifted off Γ, lacks the crystal's symmetry. For 107 bulk crystals with that warning, the HSE06 gaps were within 0.1 eV of VASP's. Its effect on the slabs is untested.", "warnings": ["Nothing tests how far the two crystals would react in time, or whether this interface could be grown. Other faces, endings or oxygen contents can give very different values."], "caution": "Some of these results are doubtful; see the notes after them.", "substrate": {"formula": "CaTiO3", "space_group": "Pnma", "lattice_lengths_A": [5.444, 7.62, 5.363], "face": "(001)", "cells_in_the_ending": 1, "outer_planes_before_relaxing": "O₂, O at 0.7 Å, Ca₂Ti₂ at 1.1 Å, O at 1.5 Å", "on_the_relaxed_bare_face": "each element's outermost atom lies at a depth of 0.0 Å for O, 0.7 Å for Ca and 0.9 Å for Ti", "hse06_gap_eV": 3.93, "r2scan_rvv10_gap_without_spin_orbit_coupling_eV": 2.82, "spin_orbit_coupling_included": false, "bare_ionisation_energy_eV": 7.33, "bare_electron_affinity_eV": 3.4}, "film": {"formula": "BP", "space_group": "F-43m", "lattice_lengths_A": [4.527, 4.527, 4.527], "face": "(110)", "cells_in_the_ending": 1, "outer_planes_before_relaxing": "BP, BP at 1.6 Å", "on_the_relaxed_bare_face": "each element's outermost atom lies at a depth of 0.0 Å for P and 0.5 Å for B", "note": "The lattice lengths are the unstrained crystal's, and the bare levels the strained film's.", "hse06_gap_eV": 1.95, "r2scan_rvv10_gap_without_spin_orbit_coupling_eV": 1.38, "spin_orbit_coupling_included": false, "bare_ionisation_energy_eV": 5.89, "bare_electron_affinity_eV": 3.94}, "fit": "3 cells of BP(110) on 1 of CaTiO₃(001), with [1-1-2] along [100], in 41.5 Å² and 154 atoms; the film is strained by −1.8% and −2.8% in the plane and +0.8% along its normal", "values": {"valence_offset_eV": 3.49, "conduction_offset_eV": 1.51, "work_of_separation_J_per_m2": 1.44, "shortest_distance_across_A": 1.47, "interface_dipole_eV": 2.05, "alignment": "staggered (type II), with the lower conduction edge in CaTiO₃ and the higher valence edge in BP"}, "standard_errors": {"valence_offset_eV": 0.2, "conduction_offset_eV": 0.2, "interface_dipole_eV": 0.2}, "definitions": {"valence_offset_eV": "The film's valence edge less the substrate's.", "conduction_offset_eV": "The film's conduction edge less the substrate's.", "work_of_separation_J_per_m2": "The energy to part the interface into two relaxed slabs, with the film still strained.", "shortest_distance_across_A": "The shortest distance between an atom of the substrate and one of the film.", "interface_dipole_eV": "How far joining raises the film's levels against the substrate's, from where a common vacuum level puts them.", "standard_errors": "Rough allowances for tied endings, a field in a slab, charge in r²SCAN's bands or a semimetal's gap on the k-mesh. They aren't statistical, and leave out the method's own error."}, "search": ["the learned potential PET-MAD, with D3's dispersion, relaxed 32 placings, and has a work of separation of 1.57 J/m² for this one", "CaTiO₃ ends, before relaxing and in one cell of its face, in O₂, O at 0.7 Å, Ca₂Ti₂ at 1.1 Å, O at 1.5 Å", "BP ends, before relaxing and in one cell of its face, in BP, BP at 1.6 Å"], "other_endings": [], "bonding": "shortest distance across 1.47 Å (B–O, the film's atom first); contacts within 1.17 times their covalent radii and 0.7 Å of both atoms' shortest: B–O 4.8 per nm² at 1.47–1.54 Å, P–O 2.4 per nm² at 1.64 Å, B–Ti 2.4 per nm² at 2.59 Å, P–Ti 2.4 per nm² at 2.62 Å, P–Ca 4.8 per nm² at 2.66–2.83 Å, B–Ca 2.4 per nm² at 2.89 Å", "structure": {"cell_A": [[5.444, 0.0, 0.0], [0.0, 7.62, 0.0], [0.0, 0.0, 53.76]], "symbols": "O O O Ca Ti Ti Ca O O O O O O Ca Ti Ti Ca O O O O O O Ca Ti Ti Ca O O O O O O Ca Ti Ti Ca O O O O O O Ca Ti Ti Ca O O O O O O Ca Ti Ti Ca O O O O O O Ca Ti Ti Ca O O O B P B P B P B P B P B P B P B P B P B P B P B P B P B P B P B P B P B P B P B P B P B P B P B P B P B P B P B P B P B P B P B P B P B P B P B P B P B P B P B P B P B P", "substrate_atoms": 70, "positions_from_the_learned_potential_A": [[1.77, 3.75, 6.66], [1.77, 0.07, 6.66], [5.26, 5.72, 7.14], [2.92, 1.91, 7.57], [0.28, 7.57, 7.59], [0.28, 3.86, 7.59], [2.89, 5.72, 7.36], [5.28, 1.91, 7.6], [3.81, 4.02, 8.67], [3.81, 7.42, 8.67], [1.05, 4.06, 9.22], [1.05, 7.37, 9.22], [2.57, 1.9, 9.85], [5.23, 5.72, 10.24], [2.79, 0.01, 10.23], [2.79, 3.81, 10.23], [0.24, 1.91, 10.3], [2.84, 5.72, 10.64], [4.3, 3.5, 11.37], [4.3, 0.31, 11.37], [1.58, 3.51, 11.81], [1.58, 0.3, 11.81], [0.1, 5.72, 12.52], [2.95, 1.9, 12.89], [0.0, 0.0, 12.93], [0.0, 3.81, 12.93], [2.5, 5.72, 12.98], [5.34, 1.9, 13.34], [3.86, 4.11, 14.06], [3.86, 7.32, 14.06], [1.14, 4.11, 14.49], [1.14, 7.32, 14.49], [2.62, 1.9, 15.21], [5.22, 5.72, 15.57], [2.72, 0.0, 15.61], [2.72, 3.81, 15.61], [0.22, 1.9, 15.66], [2.82, 5.72, 16.02], [4.3, 3.51, 16.74], [4.3, 0.3, 16.74], [1.58, 3.51, 17.17], [1.58, 0.3, 17.17], [0.1, 5.72, 17.89], [2.95, 1.9, 18.25], [0.0, 0.0, 18.3], [0.0, 3.81, 18.3], [2.5, 5.72, 18.34], [5.34, 1.9, 18.7], [3.86, 4.1, 19.43], [3.86, 7.33, 19.45], [1.13, 4.11, 19.88], [1.13, 7.33, 19.89], [2.59, 1.9, 20.61], [5.2, 5.74, 20.86], [2.7, 7.61, 20.99], [2.73, 3.8, 20.93], [0.21, 1.87, 20.98], [2.83, 5.71, 21.36], [4.31, 3.45, 22.11], [4.27, 0.33, 22.15], [1.6, 3.48, 22.58], [1.52, 0.32, 22.64], [0.15, 5.7, 23.13], [3.0, 1.93, 23.43], [5.37, 7.59, 23.74], [0.09, 3.92, 23.57], [2.52, 5.68, 23.61], [5.21, 1.85, 24.52], [3.89, 4.26, 24.69], [3.78, 7.18, 24.72], [3.57, 4.85, 46.6], [1.89, 4.13, 47.1], [1.05, 4.69, 45.33], [4.69, 4.07, 45.3], [3.77, 4.69, 43.67], [1.95, 4.07, 43.69], [1.05, 4.69, 42.08], [4.67, 4.07, 42.07], [3.78, 4.69, 40.46], [1.95, 4.07, 40.46], [1.05, 4.69, 38.85], [4.67, 4.07, 38.85], [3.78, 4.69, 37.23], [1.95, 4.07, 37.23], [1.05, 4.69, 35.62], [4.67, 4.07, 35.62], [3.78, 4.69, 34.01], [1.95, 4.07, 34.01], [1.05, 4.69, 32.39], [4.67, 4.07, 32.39], [3.77, 4.69, 30.79], [1.94, 4.07, 30.78], [1.04, 4.7, 29.16], [4.66, 4.07, 29.17], [3.71, 4.71, 27.6], [1.89, 4.09, 27.5], [0.97, 4.7, 25.88], [4.67, 4.03, 26.09], [5.38, 7.39, 46.6], [3.71, 6.67, 47.1], [2.87, 7.23, 45.33], [1.06, 6.61, 45.3], [0.15, 7.23, 43.67], [3.76, 6.61, 43.69], [2.87, 7.23, 42.08], [1.04, 6.61, 42.07], [0.15, 7.23, 40.46], [3.77, 6.61, 40.46], [2.87, 7.23, 38.85], [1.04, 6.61, 38.85], [0.15, 7.23, 37.23], [3.77, 6.61, 37.23], [2.87, 7.23, 35.62], [1.04, 6.61, 35.62], [0.15, 7.23, 34.01], [3.77, 6.61, 34.01], [2.87, 7.23, 32.39], [1.04, 6.61, 32.39], [0.16, 7.23, 30.78], [3.78, 6.61, 30.78], [2.89, 7.24, 29.16], [1.07, 6.61, 29.17], [0.21, 7.21, 27.55], [3.81, 6.62, 27.55], [2.97, 7.32, 25.94], [1.09, 6.63, 25.88], [1.75, 2.31, 46.6], [0.08, 1.59, 47.1], [4.68, 2.15, 45.33], [2.87, 1.53, 45.3], [1.96, 2.15, 43.67], [0.13, 1.53, 43.69], [4.68, 2.15, 42.08], [2.86, 1.53, 42.07], [1.96, 2.15, 40.46], [0.14, 1.53, 40.46], [4.68, 2.15, 38.85], [2.86, 1.53, 38.85], [1.96, 2.15, 37.23], [0.14, 1.53, 37.23], [4.68, 2.15, 35.62], [2.86, 1.53, 35.62], [1.96, 2.15, 34.01], [0.14, 1.53, 34.01], [4.68, 2.15, 32.39], [2.86, 1.53, 32.39], [1.96, 2.15, 30.8], [0.14, 1.53, 30.78], [4.68, 2.14, 29.16], [2.86, 1.54, 29.21], [1.95, 2.18, 27.64], [0.17, 1.5, 27.55], [4.7, 2.11, 25.94], [2.81, 1.61, 26.07]], "relaxed_positions_A": [[1.77, 3.75, 6.66], [1.77, 0.07, 6.66], [5.26, 5.72, 7.14], [2.92, 1.91, 7.57], [0.28, 7.57, 7.59], [0.28, 3.86, 7.59], [2.89, 5.72, 7.36], [5.28, 1.91, 7.6], [3.81, 4.02, 8.67], [3.81, 7.42, 8.67], [1.05, 4.06, 9.22], [1.05, 7.37, 9.22], [2.57, 1.9, 9.85], [5.23, 5.72, 10.24], [2.79, 0.01, 10.23], [2.79, 3.81, 10.23], [0.24, 1.91, 10.3], [2.84, 5.72, 10.64], [4.3, 3.5, 11.37], [4.3, 0.31, 11.37], [1.58, 3.51, 11.81], [1.58, 0.3, 11.81], [0.1, 5.72, 12.52], [2.95, 1.9, 12.89], [0.0, 0.0, 12.93], [0.0, 3.81, 12.93], [2.5, 5.72, 12.98], [5.34, 1.9, 13.34], [3.86, 4.11, 14.06], [3.86, 7.32, 14.06], [1.14, 4.11, 14.49], [1.14, 7.32, 14.49], [2.62, 1.9, 15.21], [5.22, 5.72, 15.57], [2.72, 0.0, 15.61], [2.72, 3.81, 15.61], [0.22, 1.9, 15.66], [2.82, 5.72, 16.02], [4.3, 3.51, 16.74], [4.3, 0.3, 16.74], [1.58, 3.51, 17.17], [1.58, 0.3, 17.17], [0.1, 5.72, 17.89], [2.95, 1.9, 18.25], [0.0, 0.0, 18.3], [0.0, 3.81, 18.3], [2.5, 5.72, 18.34], [5.34, 1.9, 18.7], [3.86, 4.11, 19.42], [3.86, 7.33, 19.44], [1.14, 4.11, 19.87], [1.14, 7.33, 19.88], [2.61, 1.9, 20.6], [5.19, 5.75, 20.88], [2.7, 7.62, 21.01], [2.72, 3.81, 20.93], [0.22, 1.86, 20.99], [2.84, 5.7, 21.36], [4.32, 3.45, 22.1], [4.28, 0.32, 22.15], [1.58, 3.48, 22.56], [1.53, 0.32, 22.62], [0.16, 5.7, 23.15], [2.98, 1.95, 23.44], [5.36, 7.6, 23.77], [0.06, 3.92, 23.57], [2.51, 5.68, 23.62], [5.24, 1.84, 24.52], [3.88, 4.23, 24.67], [3.81, 7.14, 24.74], [3.59, 4.85, 46.61], [1.91, 4.13, 47.11], [1.07, 4.69, 45.34], [4.7, 4.06, 45.31], [3.79, 4.69, 43.69], [1.96, 4.07, 43.71], [1.07, 4.69, 42.09], [4.69, 4.07, 42.09], [3.79, 4.69, 40.48], [1.97, 4.07, 40.47], [1.07, 4.69, 38.86], [4.69, 4.07, 38.86], [3.79, 4.69, 37.25], [1.97, 4.07, 37.25], [1.07, 4.69, 35.63], [4.69, 4.07, 35.63], [3.79, 4.69, 34.02], [1.97, 4.07, 34.02], [1.07, 4.69, 32.41], [4.69, 4.07, 32.41], [3.78, 4.69, 30.8], [1.96, 4.07, 30.78], [1.05, 4.7, 29.16], [4.67, 4.06, 29.18], [3.73, 4.71, 27.6], [1.9, 4.08, 27.51], [0.98, 4.69, 25.87], [4.66, 4.01, 26.09], [5.4, 7.39, 46.61], [3.72, 6.67, 47.11], [2.89, 7.23, 45.34], [1.07, 6.6, 45.31], [0.16, 7.23, 43.69], [3.78, 6.61, 43.71], [2.88, 7.23, 42.09], [1.06, 6.61, 42.09], [0.16, 7.23, 40.48], [3.78, 6.61, 40.47], [2.88, 7.23, 38.86], [1.06, 6.61, 38.86], [0.16, 7.23, 37.25], [3.78, 6.61, 37.25], [2.88, 7.23, 35.63], [1.06, 6.61, 35.63], [0.16, 7.23, 34.02], [3.78, 6.61, 34.02], [2.88, 7.23, 32.41], [1.06, 6.61, 32.41], [0.17, 7.23, 30.79], [3.79, 6.61, 30.79], [2.9, 7.24, 29.18], [1.08, 6.6, 29.18], [0.22, 7.22, 27.55], [3.82, 6.61, 27.57], [2.99, 7.31, 25.95], [1.1, 6.62, 25.89], [1.77, 2.31, 46.61], [0.09, 1.59, 47.11], [4.7, 2.15, 45.34], [2.89, 1.52, 45.31], [1.98, 2.15, 43.69], [0.15, 1.53, 43.71], [4.7, 2.15, 42.09], [2.88, 1.53, 42.09], [1.98, 2.15, 40.48], [0.15, 1.53, 40.47], [4.7, 2.15, 38.86], [2.88, 1.53, 38.86], [1.98, 2.15, 37.25], [0.15, 1.53, 37.25], [4.7, 2.15, 35.63], [2.88, 1.53, 35.63], [1.98, 2.15, 34.02], [0.15, 1.53, 34.02], [4.7, 2.15, 32.41], [2.88, 1.53, 32.41], [1.98, 2.15, 30.81], [0.16, 1.53, 30.79], [4.7, 2.15, 29.17], [2.88, 1.54, 29.22], [1.97, 2.18, 27.65], [0.18, 1.5, 27.56], [4.72, 2.11, 25.94], [2.82, 1.59, 26.07]], "largest_force_eV_per_A": 0.036}, "notes_on_the_results": {"warnings": ["The slab of CaTiO₃ carries a field, by which its levels are put 0.27 eV lower at the interface than in its middle. The values are less sure for that.", "In r²SCAN's narrower gaps the two crystals' bands overlap, so charge that passes between them may make the offsets too small."]}, "run_times": ["structure search with the learned potential PET-MAD and D3 (154 atoms): 534 s on 16 vCPUs (AMD EPYC).", "r²SCAN+rVV10 potentials and edges of a bulk crystal in our DFT code, 2 runs (2 to 20 atoms): 6 to 10 s each on 16 vCPUs (AMD EPYC, Intel Xeon).", "HSE06 band edges of a bulk crystal in our DFT code (20 atoms): 12 s on 60 vCPUs (AMD EPYC).", "HSE06 band edges of a bulk crystal in our DFT code (2 atoms): 7 s on 16 vCPUs (Intel Xeon).", "r²SCAN+rVV10 relaxation of a slab in our DFT code, 3 runs (70 to 154 atoms): 49 to 332 s each on 16 vCPUs (AMD EPYC, Intel Xeon).", "r²SCAN+rVV10 single point of a slab in our DFT code, 3 runs (70 to 154 atoms): 26 to 131 s each on 16 vCPUs (AMD EPYC)."]}